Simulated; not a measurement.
{"property": "nucleation of a metal on a surface: a small cluster, flat against heaped", "metal": "Al", "atoms": 6, "substrate": "bare rutile TiO₂(110)", "series": ["Al clusters on bare rutile TiO₂(110), by the number of atoms", "Clusters of 6 atoms on bare rutile TiO₂(110), by the metal", "Clusters of 6 Al atoms, by the substrate"], "slab": "The slab was cut from the bulk crystal, with 3 trilayers, of which the lowest is held. Its back has split water, which stands in for the crystal below. Its cell has 126 atoms. Binding on this face swings with the number of layers. The slab's highest filled level lies in its lower half, about 0.3 eV inside the upper half's gap.", "method": "Plane-wave PAW DFT, with a dipole correction, a 2×2 k-mesh and 0.03 eV of Gaussian smearing, from which the energies are extrapolated to none. r²SCAN+rVV10 (cutoff 570 eV) chose the structures. PBEsol (510 eV) and rev-vdW-DF2 (510 eV) relaxed those again wherever they give a value, with no wider search. All are on r²SCAN+rVV10's lattice. HSE06+D3(BJ) (510 eV) gives single points on r²SCAN+rVV10's structures. In the DFT code each final energy had a search for lower electronic states with collinear spins, which doesn't try every magnetic order. There is no spin–orbit, zero-point or thermal term, and no vibrations were calculated. The free atom is in each method's lowest state, which needn't be the real atom's.", "search": "The learned potentials PET-MAD-S v1.6.0 and PET-OMat-S v1.0.0 (with D3) and a third one relaxed 578 random, grown and altered starts, some of them as deep as the lone adatom, and any that split or came within 4.3 Å of its periodic image was dropped. r²SCAN+rVV10 at 450 eV on a 1×1 k-mesh shifted off Γ began to relax 23 of their low structures, and went on with 9, of which 5 had the full settings. A potential also chose some of the relaxations' steps, but every structure here ends on DFT's own forces (at most 0.06 eV/Å, or 0.08 in the other relaxed methods). The lone adatom was relaxed from a structure that another search had found.", "definitions": "A cluster is heaped if an atom sits on top of others, or stands over 1.2 Å above one and clearly further from the slab, so an upright one counts. Any other is called flat, and can be tilted, puckered or even three-dimensional. Either may be a saddle. One under which a bond of the slab has parted counts apart, as reacted. Reactions, alloying and defects weren't searched for. But for their difference, the energies are of the lower of flat and heaped, and a positive binding is a gain.", "known_errors": "This method missed our own marks against measurements. In r²SCAN+rVV10, dimers' binding on metals had a median error of 47% (0.09 eV; always guessing the measured median gives 34%), too strong in 6 of 14, with the right sign in 10 of 11 changes over 0.1 eV. Lone atoms' binding, nearly all on metals, had a median error of 26% (0.53 eV; always guessing the measured median gives 15%), too strong in 21 of 26, with the right sign in 48 of 62 changes over 0.1 eV. Whether the flat cluster of six is the lower gave the observed wetting in 50 of 59 pairs, and wrongly said 'wets' in 9 and 'does not wet' in 0, while guessing that metals alone are wetted gets 50. No nitride, silica or passivated face was among these. A search of twice the effort from another seed, on 25 random pairs of this sort, ended over 0.1 eV lower for 8 of 129 structures and as much higher for 1 (by at most 1.2 eV, or 11% of that one's binding against free atoms). It found 6 forms that the first hadn't, and missed 3. With a denser mesh (and a metal one layer thicker) or a wider sheet, the binding per atom of 12 clusters of four against free atoms moved by at most 0.09 eV (2%). Heaped less flat moved by at most 0.11 eV (10% of its mean size), but for one case whose new search missed the lowest heap, by 2.0 eV.", "doubts": ["Some of these results are doubtful; see the notes after them."], "note": "Its flat form's atoms differ in height by 0.8 Å, so that form isn't a level layer.", "energies_eV": {"heaped less flat, for the whole cluster (positive if flat is lower)": {"r²SCAN+rVV10": -1.87, "PBEsol": -1.65, "rev-vdW-DF2": -1.52, "HSE06+D3(BJ)": -1.74}, "binding per atom, against lone adatoms": {"r²SCAN+rVV10": -1.16, "PBEsol": -1.34, "rev-vdW-DF2": -1.1, "HSE06+D3(BJ)": -0.99}, "binding of the last atom, against a lone adatom": {"r²SCAN+rVV10": -4.84, "PBEsol": -4.73}, "energy per atom over the bulk metal": {"r²SCAN+rVV10": -0.14, "PBEsol": -0.05, "rev-vdW-DF2": -0.21}, "binding per atom, against free atoms": {"r²SCAN+rVV10": 3.87, "PBEsol": 3.86, "rev-vdW-DF2": 3.56, "HSE06+D3(BJ)": 3.77}, "binding against two clusters, of 4 and 2 atoms": {"r²SCAN+rVV10": -5.48, "PBEsol": -5.48, "rev-vdW-DF2": -4.53, "HSE06+D3(BJ)": -7.97}, "binding against two clusters, of 3 and 3 atoms": {"r²SCAN+rVV10": -5.39, "PBEsol": -5.41, "rev-vdW-DF2": -4.39}}, "agreement_on_the_sign": {"heaped less flat, for the whole cluster (positive if flat is lower)": "all 4 methods agree", "binding per atom, against lone adatoms": "all 4 methods agree"}, "reacted_over_the_lowest_intact_in_r²SCAN+rVV10_eV": -2.5, "structures_in_r²SCAN+rVV10": {"surface_cell_ang": [[10.97, 0.0], [3.31, 10.46]], "flat": {"shape": "three-dimensional", "raised_atoms": 0, "distances_between_neighbours_ang": [2.56, 2.56, 2.56, 2.56, 2.83, 2.83], "each_atom's_nearest_in_the_slab_ang": ["O 1.82, O 1.92", "O 1.79", "O 1.82, O 1.93", "O 1.79", "O 1.82, O 1.93", "O 1.82, O 1.92"], "heights_over_the_clean_slab's_highest_atom_but_H_ang": [0.77, 1.59, 0.8, 1.59, 0.79, 0.77], "largest_move_of_a_slab_atom_but_H_ang": 0.31, "atoms'_Hirshfeld_moments_muB": [0.0, 0.2, 0.0, 0.2, 0.0, 0.0], "moment_of_the_cell_muB": 4.6, "work_function_eV": 3.8, "binding_within_the_cluster_lifted_off_and_frozen_eV": 9.89, "binding_of_that_frozen_cluster_to_the_slab_eV": 11.49, "distance_to_its_periodic_image_ang": 5.6, "atoms_from_its_middle_ang": ["Al 1.00 2.51 -0.28", "Al -1.32 1.82 0.54", "Al -2.66 -0.22 -0.25", "Al 1.32 -1.82 0.53", "Al 2.66 0.21 -0.26", "Al -1.01 -2.51 -0.28"], "nearest_slab_atoms_ang": ["O 1.91 -2.63 -0.95", "O -1.90 2.64 -0.95", "O 4.10 -0.70 -0.91", "O -0.58 -4.15 -0.94", "O -4.11 0.69 -0.90", "O 0.58 4.16 -0.94", "O 0.47 1.88 -2.02", "O -0.47 -1.88 -2.02", "O 1.92 -0.11 -2.01", "O -1.92 0.12 -2.00", "Ti 2.54 1.86 -2.49", "Ti -2.54 -1.85 -2.49", "O -2.88 -3.71 -2.07", "O 2.89 3.71 -2.06", "O 4.40 1.64 -2.06", "O -4.41 -1.64 -2.06", "Ti 3.20 -1.80 -2.28", "Ti -3.20 1.80 -2.27", "Ti 0.80 -3.55 -2.33", "Ti -0.81 3.54 -2.34", "Ti 1.65 5.23 -2.14"]}, "heaped": {"shape": "three-dimensional", "raised_atoms": 2, "distances_between_neighbours_ang": [2.5, 2.56, 2.56, 2.56, 2.56, 3.0, 3.0], "each_atom's_nearest_in_the_slab_ang": ["O 1.83, O 1.83, O 1.90", "O 3.56", "O 1.83, O 1.83, O 1.90", "O 1.83, O 1.83, O 1.90", "O 1.83, O 1.83, O 1.90", "O 3.56"], "heights_over_the_clean_slab's_highest_atom_but_H_ang": [0.81, 2.37, 0.81, 0.81, 0.81, 2.37], "largest_move_of_a_slab_atom_but_H_ang": 0.47, "atoms'_Hirshfeld_moments_muB": [0.0, -0.3, 0.0, 0.0, 0.0, -0.3], "moment_of_the_cell_muB": 5.6, "work_function_eV": 4.19, "binding_within_the_cluster_lifted_off_and_frozen_eV": 11.03, "binding_of_that_frozen_cluster_to_the_slab_eV": 12.22, "distance_to_its_periodic_image_ang": 6.3, "atoms_from_its_middle_ang": ["Al 2.40 -0.73 -0.52", "Al -1.01 -0.74 1.04", "Al -0.03 -2.51 -0.52", "Al -2.40 0.73 -0.52", "Al 0.03 2.51 -0.52", "Al 1.01 0.74 1.04"], "nearest_slab_atoms_ang": ["O 1.74 -2.38 -0.96", "O -1.74 2.38 -0.96", "O 4.09 -0.90 -1.19", "O -4.09 0.90 -1.19", "O -0.38 -4.18 -1.19", "O 0.38 4.18 -1.19", "O 0.46 1.91 -2.28", "O -1.96 0.14 -2.28", "O -0.46 -1.92 -2.28", "O 1.96 -0.14 -2.28", "Ti 3.27 -1.80 -2.76", "Ti -3.27 1.80 -2.76", "Ti -0.73 3.66 -2.76", "Ti 0.73 -3.66 -2.76", "Ti -2.45 -1.79 -2.71", "Ti 0.00 0.00 -2.73", "Ti 2.44 1.79 -2.71"]}, "reacted": {"shape": "planar", "distances_between_neighbours_ang": [2.61, 2.89, 2.92, 2.94, 2.97], "each_atom's_nearest_in_the_slab_ang": ["O 1.84, O 1.89, O 1.89, O 1.90, O 1.92, O 1.97", "O 1.82, O 1.83, O 1.85, O 1.98, O 1.99, O 2.01", "O 1.82, O 1.85, O 1.85, O 1.88, O 1.93", "O 1.81, O 1.81, O 1.82, O 1.95, O 2.07", "O 1.82, O 1.86, O 1.87, O 1.87, O 1.92", "O 1.82, O 1.83, O 1.86, O 1.86"], "heights_over_the_clean_slab's_highest_atom_but_H_ang": [-2.53, -2.57, -2.54, -2.58, -2.6, -2.3], "slab_bonds_parted": {"O–Ti": 2}, "largest_move_of_a_slab_atom_but_H_ang": 1.49, "bader_charge_e": 15.06, "atoms'_Hirshfeld_moments_muB": [0.0, 0.0, 0.0, 0.0, 0.0, 0.1], "moment_of_the_cell_muB": -0.3, "work_function_eV": 4.41, "distance_to_its_periodic_image_ang": 5.0, "atoms_from_its_middle_ang": ["Al 0.33 -0.42 -0.01", "Al 2.61 1.36 -0.05", "Al 4.95 3.14 -0.02", "Al -2.21 -1.96 -0.06", "Al -4.47 -3.81 -0.08", "Al -1.20 1.69 0.22"], "nearest_slab_atoms_ang": ["O -1.85 -2.39 1.66", "O -2.27 -1.82 -1.87", "O 2.92 0.91 1.68", "O -4.02 -2.01 0.12", "O 4.82 3.38 -1.82", "O -4.72 -3.64 -1.87", "O -1.47 2.04 1.99", "O 2.46 1.59 -1.85", "O -1.36 1.94 -1.58", "O 0.58 -0.83 1.76", "O 5.30 4.87 0.55", "O 3.09 3.11 0.29", "O 5.36 2.57 1.69", "O -1.55 -0.13 0.11", "O -4.07 -4.29 1.67", "O 0.63 1.44 0.15", "O -6.23 -3.62 0.50", "O 0.14 -0.15 -1.87", "O 2.21 -0.58 -0.37", "O -4.54 -5.69 -0.48", "O 6.76 2.65 -0.45", "O -0.12 -2.29 -0.43", "O 4.52 0.99 -0.43", "O -2.40 -3.99 -0.44", "Ti 1.22 -1.83 -2.07", "Ti -3.48 2.42 1.39", "Ti -1.22 4.07 1.39", "Ti -5.44 -2.81 2.20", "Ti 4.34 4.42 2.26", "Ti -1.03 -3.51 -1.97", "Ti 3.73 -0.05 -2.09", "Ti -3.52 -5.29 -2.19", "Ti 1.96 2.60 2.33", "Ti 6.17 1.79 -2.12", "Ti -2.99 -1.01 2.51", "Ti 5.09 0.66 1.48", "Ti -2.12 -4.56 1.46", "Ti 0.22 -2.88 1.55", "Ti 2.69 -1.16 1.54", "Ti -2.60 3.59 -1.52", "Ti -4.32 -1.64 -2.09", "Ti -1.86 0.09 -2.19", "Ti 0.54 1.82 -2.18", "Ti -0.37 0.58 2.88", "Ti 2.83 3.57 -2.14", "Ti -6.71 -3.48 -2.14", "Ti 5.33 5.34 -2.14", "O -3.80 0.25 -1.80", "O 3.36 5.44 -1.74", "O -6.28 -1.58 -1.72", "O 0.93 3.70 -1.77"]}}, "states_in_HSE06+D3(BJ)": {"flat": {"moment_of_the_cell_muB": 6.0, "work_function_eV": 3.6}, "heaped": {"moment_of_the_cell_muB": 8.0, "work_function_eV": 4.42}, "clean slab": {"band_edges_from_the_vacuum_on_a_2x2_mesh_through_Gamma_eV": [-8.27, -4.88]}, "D3's_part_of_heaped_less_flat_which_can_jump_with_coordination_eV": 0.15}, "lone_adatom": {"binding_against_the_free_atom_eV": {"r²SCAN+rVV10": 5.04, "PBEsol": 5.2, "rev-vdW-DF2": 4.66, "HSE06+D3(BJ)": 4.77}, "in_r²SCAN+rVV10": {"each_atom's_nearest_in_the_slab_ang": ["O 1.78, O 1.81, O 1.85, O 1.86, O 2.04"], "heights_over_the_clean_slab's_highest_atom_but_H_ang": [-2.83], "largest_move_of_a_slab_atom_but_H_ang": 0.32, "bader_charge_e": 2.58, "atoms'_Hirshfeld_moments_muB": [0.0], "moment_of_the_cell_muB": 2.0, "work_function_eV": 5.0}}, "free_atom's_unpaired_electrons": {"r²SCAN+rVV10": 1.0, "PBEsol": 1.0, "rev-vdW-DF2": 1.0, "HSE06+D3(BJ)": 1.0}, "bulk_metal_cohesive_energy_eV": {"r²SCAN+rVV10": 3.74, "PBEsol": 3.81, "rev-vdW-DF2": 3.35}, "clean_slab_in_r²SCAN+rVV10": {"band_edges_from_the_vacuum_on_a_2x2_mesh_through_Gamma_eV": [-7.53, -5.3]}, "other_runs": "Those of the lone adatom, the clean slab and the other references are in this pair's record of two atoms, and each smaller cluster's in its own.", "notes_on_the_results": {"doubts": ["The lone adatom lies 2.8 Å below the slab's highest atom but H, and so in the surface or a hollow of it.", "An atom of the flat cluster of 5 lies 2.6 Å below the slab's highest atom but H, and so in the surface or a hollow of it.", "With 6 atoms a structure that is over 1 eV lower counts as reacted only because it stretches a bond by under 0.3 Å past our limit. So energies that use that size rest on that limit, and can jump between sizes or metals.", "In r²SCAN+rVV10 the lone adatom has sunk into the surface, while 6 of the 6 atoms of the cluster that the energies use lie over 1.5 Å higher. So its bindings against lone adatoms include the cost of bringing those up, and don't say how atoms bind when they meet on top of the surface.", "The lowest clusters of 2, 3, 4 and 5 lie at another depth than this size's, by over 1.5 Å. So a binding that counts from such a one includes a change of place, and can be large and of either sign.", "The lone adatom is only metastable. A separate search found one that stretches or opens a bond of the surface, and is more strongly bound by 0.28 eV in r²SCAN+rVV10 (5% of its binding).", "With 6 Al a reacted structure lies lower in r²SCAN+rVV10, so the intact ones that the energies use are only metastable.", "The program questioned the state or energy of the lone adatom in PBEsol (unconfirmed_state), the lone adatom in rev-vdW-DF2 (unconfirmed_state), the lone adatom in HSE06+D3(BJ) (unconfirmed_state), the flat cluster in PBEsol (unconfirmed_state), the flat cluster in HSE06+D3(BJ) (excitonic_instability, unconfirmed_state), the heaped cluster in PBEsol (unconfirmed_state) and the heaped cluster in HSE06+D3(BJ) (gap_may_close)."]}, "run_times": ["relaxations with a learned potential, and not DFT, 5 runs (132 atoms): 2 to 37 s each on one shared H100.", "search for a cluster's structures on the learned potential PET-MAD-S v1.6.0 (132 atoms): 881 s on 8 vCPUs (Intel Xeon).", "search for a cluster's structures on the learned potential PET-OMat-S v1.0.0 (132 atoms): 616 s on 8 vCPUs (Intel Xeon).", "r²SCAN+rVV10 points of a first look at a cluster, in the DFT code, 10 runs (132 atoms): 150 to 1,041 s each on 8 vCPUs (AMD EPYC, AMD EPYC 9755, Intel Xeon).", "r²SCAN+rVV10 points of a first look at a cluster (first steps chosen on PET-MAD-S v1.6.0, corrected to them), in the DFT code, 7 runs (132 atoms): 179 to 577 s each on 8 vCPUs (AMD EPYC, AMD EPYC 9755, Intel Xeon).", "r²SCAN+rVV10 points of a first look at a cluster (first steps chosen on PET-OMat-S v1.0.0, corrected to them), in the DFT code, 3 runs (132 atoms): 264 to 855 s each on 8 vCPUs (AMD EPYC 9755, Intel Xeon).", "r²SCAN+rVV10 points that relax a cluster (first steps chosen on PET-MAD-S v1.6.0, corrected to them), in the DFT code, 3 runs (132 atoms): 105 to 1,953 s each on 8 vCPUs (AMD EPYC, Intel Xeon).", "r²SCAN+rVV10 points that relax a cluster, in the DFT code, 4 runs (132 atoms): 808 to 2,015 s each on 8 vCPUs (AMD EPYC, Intel Xeon).", "r²SCAN+rVV10 points that relax a cluster, with the search for lower states, in the DFT code, 3 runs (132 atoms): 1,219 to 2,530 s each on 16 vCPUs (AMD EPYC, Intel Xeon).", "r²SCAN+rVV10 points that relax a cluster, with the search for lower states (first steps chosen on PET-MAD-S v1.6.0, corrected to them), in the DFT code (132 atoms): 2,509 s on 16 vCPUs (Intel Xeon).", "search for a cluster's structures at the lone adatom's depth, on the learned potential PET-MAD-S v1.6.0 (132 atoms): 312 s on 16 vCPUs (AMD EPYC).", "search for a cluster's structures at the lone adatom's depth, on the learned potential PET-OMat-S v1.0.0 (132 atoms): 217 s on 16 vCPUs (AMD EPYC).", "r²SCAN+rVV10 points of a first look at a cluster (first steps chosen on PET-MAD-S v1.6.0, corrected to them), in the DFT code, 2 runs (132 atoms): 26 to 33 s each on one H100.", "r²SCAN+rVV10 points of a first look at a cluster (first steps chosen on PET-OMat-S v1.0.0, corrected to them), in the DFT code (132 atoms): 54 s on one H100.", "r²SCAN+rVV10 points that relax a cluster (first steps chosen on PET-MAD-S v1.6.0, corrected to them), in the DFT code (132 atoms): 69 s on one H100.", "r²SCAN+rVV10 points that relax a cluster (first steps chosen on PET-OMat-S v1.0.0, corrected to them), in the DFT code (132 atoms): 36 s on one H100.", "r²SCAN+rVV10 points that relax a cluster, with the search for lower states (first steps chosen on PET-MAD-S v1.6.0, corrected to them), in the DFT code (132 atoms): 140 s on one H100.", "PBEsol points that relax a cluster, with the search for lower states, in the DFT code (132 atoms): 1,098 s on 16 vCPUs (AMD EPYC).", "rev-vdW-DF2 points that relax a cluster, with the search for lower states, in the DFT code (132 atoms): 1,495 s on 16 vCPUs (Intel Xeon).", "HSE06+D3(BJ) single point of a cluster on its slab, with the search for lower states, in the DFT code, 2 runs (132 atoms): 185 to 410 s each on one H100.", "r²SCAN+rVV10 single points of a cluster lifted off its slab, with the search for lower states, in the DFT code, 2 runs (6 atoms): 221 to 416 s each on 8 vCPUs (Intel Xeon).", "PBEsol points that relax a cluster, with the search for lower states (first steps chosen on PET-MAD-S v1.6.0, corrected to them), in the DFT code (132 atoms): 1,018 s on 16 vCPUs (Intel Xeon).", "rev-vdW-DF2 points that relax a cluster, with the search for lower states (first steps chosen on PET-MAD-S v1.6.0, corrected to them), in the DFT code (132 atoms): 762 s on 16 vCPUs (Intel Xeon)."]}